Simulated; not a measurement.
{"property": "cleavage with guests", "host": "Ge", "host_structure": "diamond-cubic", "plane": "(1 0 0)", "guest": "Bi on Ge sites", "coverage": "1.55 per nm², which is 1 in 4 of the plane's own cells", "series": ["The cleavage of diamond-cubic Ge on (1 0 0), with guests on Ge sites, 1 in 4 cells", "The cleavage of diamond-cubic Ge on (1 0 0), with Bi on Ge sites"], "definition": "The guests lie in an ordered sheet at the cut. The work of separation is the energy to part the crystal at a cut, per unit area, and so is the sum of the two new faces' energies. The rigid one moves the two sides apart with no atom relaxed, and the traction is its slope with the opening. The relaxed work's change for each guest is the guest's energy on the new face less that in the crystal, which is the segregation energy in Rice and Wang's theory of embrittlement. A negative one weakens the crystal. The number of guests is fixed, as in a fast fracture, and every cell is neutral. The relaxed work takes them from their lowest form in the crystal to their lowest on a face, and the rigid one parts the crystal as it has relaxed around them. The rigid values are those of one cut. The cut one layer further along, or one that leaves the guests on the other half, can be weaker. Other defects of the same atoms in the crystal, such as an interstitial guest beside a vacancy, weren't searched, and may be lower. The z axis is the plane's normal, so a slab's upper face is (1 0 0).", "method": "r²SCAN in VASP 6.6.1 (a patched build), on 48 sites that are 17.0 Å thick, in a cell of 8.03 × 8.03 Å, with about 12.5 Å of vacuum once they're apart. The learned potential PET-MAD ranked the plane's cuts, of which r²SCAN's lowest was taken, and searched the clean faces for a reconstruction in this cell. It then relaxed the guest from the faces' outermost Ge sites, and from each sort of Ge site in the crystal, in 100 relaxations. r²SCAN relaxed the lowest forms, and every value and structure here is DFT's. In the crystal the plane's lattice and the cell's lean were held, and its height relaxed on the coarser mesh, so the traction at no opening isn't quite zero. Moments were tried with the guest in the crystal and on a face. Proposed forms in which a layer peels off, or a whole dense plane of a clean face slides onto other sites, were left out, since in a metastable crystal they begin another phase. The slab's middle, with 16 of its atoms, was held as in the crystal. The rest was relaxed on 8 k-points, and the energy is on 16 k-points, with Gaussian smearing of 0.1 eV and, where its faces differ, a dipole correction. A relaxation had that only if the slab has a gap and its two vacuum levels differ by over 1 eV. The closed cell has the same points in the plane, and its cut was opened by lengthening its third vector, with fewer points along that as it opens. All values are from plane waves to 600 eV and the PAW datasets Ge_d_GW and Bi_d_GW. Stresses were corrected for the basis's Pulay stress. Moments, parallel on each face, were tried on the atoms that lose bonds, in the rigid cut and in any low slab with a gap under 0.6 eV. A magnetic state is given if it's over 4 meV lower, so where moments are just setting in, a traction can be too high by a few per cent of the peak. PBEsol and r²SCAN+rVV10 repeated the key energies, and the traction at r²SCAN's peak, as single points on its structures, strained to their own lattices, but for r²SCAN+rVV10, which is on r²SCAN's. HSE06 repeated the relaxed work on the unstrained structures and 4 k-points, with r²SCAN's change to the finer mesh added. The other functionals had the starting moments of r²SCAN's magnetic states, and tried no others. Bader's charges are from critic2. In Si's buckled faces they make the raised atoms positive, though those are usually held to take the electrons, so they aren't a measure of how the dangling bonds are filled. Neighbours are listed out to 3.00 Å, or to 1.22 times the nearest one's distance if that is more, and gaps are those on the k-mesh. There is no spin–orbit coupling, zero-point motion or temperature.", "known_errors": "Values of this sort haven't been checked against measurements. In a few tests, a finer k-mesh, a thicker slab or single points in a second code, our DFT code, moved a guest's change in the relaxed work by about 0.01 eV, or under 1% of its cell's work. A harder search of 9 random cases moved none by over 0.01 eV. Those forms are included, but a face, or a guest on a site, may have a lower one too. The changes in the rigid work and the traction depend far more on the guest's form, and on how it lies to the cut: with N in AlN, two equally low forms give the first as 0.0 and −1.0 eV. ", "doubts": ["Some of these results are doubtful; see the notes after them."], "change_in_the_relaxed_work_eV_per_guest": {"r2SCAN": -1.95, "PBEsol": -1.45, "r2SCAN+rVV10": -1.96, "HSE06": null}, "agreement_on_that_change": "The methods agree on the sign. They span 0.51 eV, or 29% of their mean size.", "change_in_the_relaxed_work_percent": {"r2SCAN": -22.8, "PBEsol": -18.6, "r2SCAN+rVV10": -20.2, "HSE06": null}, "change_in_the_rigid_work_eV_per_guest": {"r2SCAN": -2.7, "PBEsol": -2.31, "r2SCAN+rVV10": -2.7}, "change_in_the_peak_traction_percent": {"r2SCAN": -10.4, "PBEsol": -8.9, "r2SCAN+rVV10": -10.1}, "agreement_on_the_traction's_change": "The methods agree on the sign. They span 1.5 percentage points, or 15% of their mean size.", "relaxed_work_of_separation_J_per_m2": {"with_guests": {"r2SCAN": 1.645, "PBEsol": 1.575, "r2SCAN+rVV10": 1.92, "HSE06": null}, "clean": {"r2SCAN": 2.13, "PBEsol": 1.935, "r2SCAN+rVV10": 2.41, "HSE06": 2.05}}, "peak_traction_GPa": {"with_guests": {"r2SCAN": 21.4, "PBEsol": 19.0, "r2SCAN+rVV10": 21.9}, "clean": {"r2SCAN": 23.9, "PBEsol": 20.9, "r2SCAN+rVV10": 24.4}}, "cut": {"bonds_broken_in_the_cell": "8 Ge–Ge of 2.46 Å", "outermost_atoms": "4 Ge on both faces", "gap_between_its_atomic_planes_ang": 1.42}, "perfect_crystal_r2SCAN": {"space_group": "Fd-3m (227)", "conventional_cell_to_which_the_indices_refer": {"a_ang": 5.681}, "gap_eV": 0.31, "atoms": [{"element": "Ge", "neighbours_ang": "4 Ge at 2.460", "bader_charge_e": 0.0}]}, "guest_in_the_crystal_r2SCAN": {"distance_from_the_cut's_middle_ang": 0.76, "neighbours_ang": "4 Ge at 2.713", "bader_charge_e": 0.06, "expansion_along_the_normal_on_the_coarser_mesh_ang": 0.25, "that_on_the_finer_mesh_estimated_from_its_remaining_stress_ang": 0.22, "gap_eV": 0.0, "starts_on_the_coarser_mesh": [{"start": "one of the search's", "ended": "as the one given"}, {"start": "a shake of the best", "energy_eV": 0.01, "ended": "before it had converged"}], "structure": {"cell_ang": [[8.034, 0.0, 0.0], [0.0, 8.034, 0.0], [0.0, 0.0, 17.289]], "atoms_ang": ["Ge 0.012 2.009 0.722", "Ge 3.997 3.975 2.217", "Ge 2.009 3.984 3.668", "Ge 6.026 6.026 5.043", "Ge 4.024 6.026 6.479", "Ge 8.023 8.023 7.924", "Ge 6.026 8.027 9.369", "Ge 10.043 10.043 10.721", "Ge 8.067 10.043 12.180", "Ge 12.009 12.031 13.631", "Ge 10.043 12.039 15.126", "Ge 0.180 6.026 0.883", "Ge 3.997 8.076 2.217", "Ge 2.009 8.067 3.668", "Ge 6.026 10.043 5.063", "Ge 4.033 10.043 6.517", "Ge 8.023 12.063 7.924", "Ge 6.026 12.058 9.369", "Ge 10.043 14.060 10.785", "Ge 8.038 14.060 12.227", "Ge 12.009 16.088 13.631", "Ge 10.043 16.080 15.126", "Ge 14.060 18.077 16.583", "Ge 4.005 2.009 0.722", "Ge 8.054 3.975 2.217", "Ge 6.026 4.013 3.621", "Ge 10.043 6.026 5.056", "Ge 8.027 6.026 6.479", "Ge 12.063 8.023 7.924", "Ge 10.043 8.019 9.331", "Ge 14.060 10.043 10.792", "Ge 12.018 10.043 12.180", "Ge 16.111 12.031 13.631", "Ge 14.060 11.871 14.965", "Ge 18.077 14.060 16.553", "Ge 3.837 6.026 0.883", "Ge 8.054 8.076 2.217", "Ge 6.026 8.038 3.621", "Ge 10.043 10.043 5.127", "Ge 8.019 10.043 6.517", "Ge 12.063 12.063 7.924", "Ge 10.043 12.067 9.331", "Ge 14.060 14.060 10.805", "Ge 12.047 14.060 12.227", "Ge 16.111 16.088 13.631", "Ge 14.060 16.248 14.965", "Ge 18.077 18.077 16.568", "Bi 14.060 14.060 16.568"]}}, "guest_on_a_face_r2SCAN": {"face": "upper", "height_over_the_host's_outermost_atom_ang": 0.2, "neighbours_ang": "2 Ge at 2.741, 1 Ge at 2.829", "bader_charge_e": 0.18, "moment_muB": 0.02, "slab_gap_eV": 0.09, "work_function_eV": {"upper_face": 4.48, "lower_face": 4.72}, "moment_muB_per_cell": 0.97, "starts_on_the_coarser_mesh": [{"start": "one of the search's", "energy_eV": 0.07, "face": "upper", "height_over_the_host's_outermost_atom_ang": 0.09, "neighbours_ang": "2 Ge at 2.749, 1 Ge at 2.908"}, {"start": "one of the search's", "energy_eV": 0.1, "face": "upper", "height_over_the_host's_outermost_atom_ang": 0.13, "neighbours_ang": "2 Ge at 2.746, 1 Ge at 2.790"}, {"start": "one of the search's", "energy_eV": 0.28, "face": "upper", "height_over_the_host's_outermost_atom_ang": 0.18, "neighbours_ang": "2 Ge at 2.759, 1 Ge at 2.833"}, {"start": "a trial of moments", "ended": "as the one given"}, {"start": "a trial of moments", "energy_eV": 0.18, "face": "upper", "height_over_the_host's_outermost_atom_ang": 0.22, "neighbours_ang": "2 Ge at 2.752, 1 Ge at 2.857", "moment_muB": 0.02}, {"start": "a shake of the best", "energy_eV": 0.0}], "structure": {"cell_ang": [[8.034, 0.0, 0.0], [0.0, 8.034, 0.0], [0.0, 0.0, 28.1]], "atoms_ang": ["Ge -0.989 2.009 6.825", "Ge 4.091 3.894 7.608", "Ge 2.007 4.018 8.972", "Ge 6.036 6.026 10.574", "Ge 4.017 6.026 11.931", "Ge 8.034 8.034 13.351", "Ge 6.026 8.034 14.771", "Ge 10.043 10.043 16.192", "Ge 8.032 10.043 17.680", "Ge 12.103 12.034 18.935", "Ge 10.133 12.008 20.453", "Ge 13.502 14.060 22.075", "Ge -0.631 6.026 6.006", "Ge 4.091 8.157 7.608", "Ge 2.007 8.034 8.972", "Ge 6.016 10.043 10.573", "Ge 4.017 10.043 11.931", "Ge 8.034 12.051 13.351", "Ge 6.026 12.051 14.771", "Ge 10.043 14.060 16.192", "Ge 8.042 14.060 17.667", "Ge 12.103 16.086 18.935", "Ge 10.133 16.112 20.453", "Ge 13.499 18.077 21.745", "Ge 4.644 2.009 6.003", "Ge 7.955 4.140 7.611", "Ge 6.022 4.018 9.187", "Ge 10.048 6.026 10.443", "Ge 8.034 6.026 11.931", "Ge 12.051 8.034 13.351", "Ge 10.043 8.034 14.771", "Ge 14.060 10.043 16.192", "Ge 12.047 10.043 17.545", "Ge 16.052 12.060 19.143", "Ge 13.981 12.132 20.521", "Ge 19.163 14.060 21.285", "Ge 5.000 6.026 6.823", "Ge 7.955 7.912 7.611", "Ge 6.022 8.034 9.187", "Ge 10.034 10.043 10.443", "Ge 8.034 10.043 11.931", "Ge 12.051 12.051 13.351", "Ge 10.043 12.051 14.771", "Ge 14.060 14.060 16.192", "Ge 12.055 14.060 17.566", "Ge 16.052 16.060 19.143", "Ge 13.981 15.988 20.521", "Bi 18.754 18.077 22.272"]}}, "clean_slab_r2SCAN": {"slab_gap_eV": 0.09, "work_function_eV": 4.73, "largest_move_from_the_crystal's_sites_ang": 1.14, "gain_over_the_plane's_own_cell_by_reconstructing_J_per_m2": 1.08}, "rigid_opening_with_guests_r2SCAN": {"columns": ["opening_ang", "energy_J_per_m2", "traction_GPa", "gap_eV", "largest_moment_muB"], "rows": ["0 | 0.0 | 0.38 | 0.0 | –", "0.25 | 0.205 | 14.7 | 0.0 | –", "0.45 | 0.574 | 20.4 | 0.0 | –", "0.49 | 0.66 | 21.4 | 0.0 | –", "0.65 | 0.998 | 19.2 | 0.0 | –", "0.9 | 1.445 | 16.8 | 0.0 | –", "1.4 | 2.089 | 9.62 | 0.0 | –", "2.2 | 2.542 | 2.83 | 0.0 | 0.22", "apart | 2.754 | – | 0.0 | 0.18"]}, "rigid_opening_clean_r2SCAN": {"columns": ["opening_ang", "energy_J_per_m2", "traction_GPa", "gap_eV", "largest_moment_muB"], "rows": ["0 | 0.0 | 0.12 | 0.31 | –", "0.25 | 0.212 | 15.4 | 0.05 | –", "0.45 | 0.605 | 22.7 | 0.0 | –", "0.58 | 0.913 | 23.9 | 0.0 | –", "0.65 | 1.08 | 23.6 | 0.0 | –", "0.9 | 1.643 | 21.6 | 0.0 | –", "1.4 | 2.495 | 12.0 | 0.0 | –", "2.2 | 3.144 | 4.53 | 0.0 | –", "apart | 3.425 | – | 0.0 | 0.09"]}, "notes_on_the_results": {"doubts": ["From either of two starts, a single point for PBEsol's value kept under half the moments of the state that it repeats, so it may be another magnetic state's.", "A trial of moments didn't converge, so a lower magnetic state may have been missed.", "HSE06 gave no result with the guests. One of its runs didn't converge, or ran out of time, from either of two starts.", "Even in the plane's own cell, the clean faces are a reconstruction that the search found, and which may need heat to form. Relaxed as they were cut, their work without spin is 0.26 J/m², or 12%, higher."]}, "run_times": ["r²SCAN relaxation of the crystal, in VASP (2 atoms): 154 s on 16 vCPUs (AMD EPYC).", "a search of cuts and their faces on the learned potential PET-MAD (12 atoms): 70 s on 16 vCPUs (AMD EPYC).", "r²SCAN relaxation of a slab, in VASP, 3 runs (12 atoms): 279 to 851 s each on 16 vCPUs (AMD EPYC).", "r²SCAN trial of moments, in VASP, 2 runs (12 atoms): 394 to 609 s each on 16 vCPUs (AMD EPYC).", "r²SCAN relaxation of a slab, from a shake, in VASP (12 atoms): 970 s on 16 vCPUs (AMD EPYC).", "a search of faces in a wider cell on the learned potential PET-MAD (48 atoms): 717 s on 16 vCPUs (AMD EPYC).", "r²SCAN relaxation of a slab, in VASP, 9 runs (48 atoms): 3,324 to 11,402 s each on 32 vCPUs (AMD EPYC, Intel Xeon).", "r²SCAN trial of moments, in VASP, 6 runs (48 atoms): 1,406 to 7,933 s each on 32 vCPUs (AMD EPYC, Intel Xeon).", "r²SCAN relaxation of a slab, from a shake, in VASP, 2 runs (48 atoms): 7,268 to 9,220 s each on 32 vCPUs (AMD EPYC).", "a search of a guest's sites on the learned potential PET-MAD (48 atoms): 360 s on 16 vCPUs (AMD EPYC).", "r²SCAN single point of the closed cell, in VASP, 5 runs (48 atoms): 342 to 4,649 s each on 32 vCPUs (AMD EPYC, Intel Xeon).", "r²SCAN single point of a slab, in VASP, 6 runs (48 atoms): 1,303 to 12,163 s each on 32 vCPUs (AMD EPYC).", "r²SCAN single point of a partly opened cut, in VASP, 14 runs (48 atoms): 3,522 to 28,821 s each on 32 vCPUs (AMD EPYC, Intel Xeon).", "PBEsol relaxation of the crystal, in VASP (2 atoms): 26 s on 16 vCPUs (AMD EPYC).", "PBEsol single point of the closed cell, in VASP, 2 runs (48 atoms): 540 to 1,027 s each on 32 vCPUs (AMD EPYC).", "PBEsol single point of a slab, in VASP, 7 runs (48 atoms): 2,459 to 8,259 s each on 32 vCPUs (AMD EPYC).", "PBEsol single point of a partly opened cut, in VASP, 2 runs (48 atoms): 1,689 to 2,024 s each on 32 vCPUs (AMD EPYC, Intel Xeon).", "r²SCAN+rVV10 single point of the closed cell, in VASP, 2 runs (48 atoms): 1,423 to 2,134 s each on 32 vCPUs (AMD EPYC).", "r²SCAN+rVV10 single point of a slab, in VASP, 4 runs (48 atoms): 3,956 to 13,038 s each on 32 vCPUs (AMD EPYC).", "r²SCAN+rVV10 single point of a partly opened cut, in VASP, 2 runs (48 atoms): 6,550 to 11,157 s each on 32 vCPUs (AMD EPYC).", "HSE06 single point of the closed cell, in VASP, 2 runs (48 atoms): 10,030 to 15,636 s each on 32 vCPUs (AMD EPYC, Intel Xeon).", "HSE06 single point of a slab, in VASP (48 atoms): 14,853 s on 32 vCPUs (AMD EPYC).", "r²SCAN relaxation of the crystal with its guest, in VASP, 2 runs (48 atoms): 5,273 to 6,233 s each on 32 vCPUs (AMD EPYC).", "r²SCAN relaxation of the crystal with its guest, from a shake, in VASP (48 atoms): 6,397 s on 32 vCPUs (AMD EPYC).", "a single point, in VASP, with no result as it passed its time limit, 2 runs: 36,004 s each on 32 vCPUs (AMD EPYC)."]}